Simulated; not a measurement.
{"formula": "V6InGa", "space_group": "Pm-3", "property": "magnetocrystalline anisotropy and orbital moments", "method": {"name": "r²SCAN with spin–orbit coupling, in the projected form, by second variation, summed by tetrahedra, without the spins' canting", "program": "dft", "known_error": "On 20 ferromagnetic metals in our tests, given their measured structures and orders, it had the measured easy direction for 16 and the anisotropy constant within a factor of two for 10, but another order can reverse its sign. r²SCAN has no unique form for spins that can tilt. On 60 random magnets with small cells, in the DFT code but with smearing, older PAW data and coarser k-meshes, the spin–orbit part in its multicollinear form, which we trust less, differed from the projected form's by a median of 21%, and had the other sign for 6."}, "notes": ["The anisotropy is for 0 K, and includes the dipolar energy. We haven't tested the orbital moments against measurements.", "The remaining notes are on the crystal's structure and ground state.", "r²SCAN can give a metal moments that are too large, or that the real one lacks, and can choose the wrong order."], "caution": "The crystal's structure or ground state is in some doubt; see the notes after the results.", "values": {"anisotropy_constant_MJ_per_m3": -0.25, "anisotropy_energy_meV_per_magnetic_atom": -0.031, "easy_plane_at_right_angles_to": "[111]", "direction_is_clear_of_the_k_point_error": true, "orbital_moments_μB": {"spins along [111]": {"V": -0.022}, "spins along [2 −1 −1]": {"V": -0.026}}}, "structure": {"cell": {"a": 4.932}, "sites": [["V", "6f", 0.2573, 0, 0.5], ["In", "1a", 0, 0, 0], ["Ga", "1b", 0.5, 0.5, 0.5]], "relaxed_in": "r²SCAN", "starting_structure": "a guess, made by putting other elements into another crystal's structure, and relaxing or resizing it with learned potentials"}, "ground_state": {"method": "r²SCAN", "program": "dft", "energy_above_hull_meV_per_atom": 65, "magnetic_order": "antiferromagnetic"}, "notes_on_the_results": {"notes": ["In the calculated order, spins are opposed in all of the V–V pairs at 2.39 Å and in all at 2.54 Å. The real crystal's pattern can be another.", "Spin–orbit coupling is added to the collinear state by second variation. In r²SCAN the spin moments within atomic spheres are V ±1.39 μB.", "The spins lie in the plane at right angles to [111]. Along [111] they cost 0.0313 meV per magnetic atom more, so K = −0.251 MJ/m³, to within about 0.037 from the k-points and how they are summed. The order has less symmetry than the crystal, and these directions are for one of its domains.", "In meV per magnetic atom, the energy along [2 −1 −1] less that along [111] is made of −0.0392 from spin–orbit coupling in second variation with smearing, −0.0012 from removing the smearing and +0.0091 from the dipolar fields between the atoms (without a sample's shape). Half the change in each element's spin–orbit energy is V −0.0371, In −0.0002, Ga −0.0013. That splits what two elements cause together equally between them, and would add up to the first part if second order were exact.", "Orbital moments are means over a site's atoms, projected on orthogonalised (Löwdin) atomic orbitals, in second variation, and positive where parallel to the atom's spin.", "The dipolar part is summed over the spin density of the run without spin–orbit coupling. It leaves out each atom's field on itself, taking an atom to be all the points that lie nearest to it. With touching spheres as the atoms, it would be +0.010 meV per magnetic atom, in place of +0.009.", "In its projected form, r²SCAN sees the spin density only along the direction that is being tested, so a tilt of the spins away from that direction has no exchange field. Symmetry lets the spins cant when they lie along some of these directions. The projected form leaves out the energy of that canting, which can exceed the whole anisotropy, and reverse its sign.", "The finest k-mesh has 3,456 points. The directions' energies are summed on it by tetrahedra, which have no smearing but converge more slowly with the k-mesh. The density, the spin and orbital moments and the elements' shares have a Gaussian smearing of 0.1 eV. The PAW data and the cutoff, of 429 eV, are the defaults of the DFT code.", "The remaining notes are on the crystal's structure and ground state.", "In its magnetic order, a distortion strains the crystal by up to 0.9% and shifts atoms by up to 0.05 Å, which is averaged out in the structure that is given."]}, "run_times": {"this_property": ["r²SCAN single point (8 atoms, 432 k-points, spin-polarised): 32 s on 4 vCPUs (Intel Xeon).", "NumPy and SciPy, dipolar sum over the spin density: 4 s on 4 vCPUs (Intel Xeon).", "r²SCAN single point with force-theorem magnetic anisotropy, continued from the converged state (8 atoms, 432 k-points, 3,456-point k-mesh for the non-self-consistent bands, spin-polarised): 5.9 min on 4 vCPUs (Intel Xeon).", "Together these used 26 vCPU-minutes."]}}